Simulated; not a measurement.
{"film": "amorphous SnO₂", "defect": "one H in an oxygen vacancy", "series": "Single H atoms in oxygen vacancies in amorphous SnO₂, from site to site", "method": "Plane-wave PAW DFT in our DFT code, at the one k-point (¼, ¼, ¼) and at the film's own fixed lattice. r²SCAN found the structures, with the middle of a smooth cutoff at 330 eV in the searches and then at 540 eV. HSE06, DD-PBE0 and HISS are single points at those structures, at 510 eV. DD-PBE0 has 1/ε∞ = 0.259 of exact exchange, by the film's calculated ε∞, and HISS is a double range-separated hybrid. An even number of electrons was relaxed without spin, and then tested for a lower magnetic state in r²SCAN, but in the hybrids only at saddles with a narrow gap. \"HSE06, relaxed\" is no single point, but has each structure converged again in HSE06. At each charge DFT relaxed starting structures about the site, and for a full shell that stayed there a learned potential proposed more. The lowest form at the site was taken, which needn't be the lowest in the cell. Where hops were searched, it then settled, step by step, into any lower minimum that it reaches with its electrons kept, either over less than 0.2 eV or, if that minimum is no hop away, by a way no higher than its lowest hop. Values are for the settled form unless they say otherwise. Only forms with the H on metal were searched, and a hydroxyl beside trapped electrons may lie lower, as one did by 1.1 eV in r²SCAN in a cell of amorphous SnO₂. Further electrons count as the defect's if a metal within 4.2 Å of the H has a good share of them, so their trap may be a new bond beside it. Some starts at −1 moved metals, an O or the H by 1 to 3 Å to make room for one, and how fast such a form arises is unknown. The learned potential followed up only the first round of those starts, and only where that gave a new or lower form. A hop moves an O or H by over 1.5 Å to another site, or changes what an H is bonded to. It keeps any trapped electrons at every minimum and saddle on its way, and in r²SCAN has a barrier back of at least 0.15 eV. Its barrier is r²SCAN's highest saddle over the start, with no zero-point energy or correction for images. Where it has several, those within 0.1 eV of that one were tested too, and some lower ones, as where its prefactor is large. Its rate adds the waiting time over any of them that lengthens the wait by a quarter or more in some method. An untested one may still be the slowest. A rate is along that one way, and counts no time in any minimum but the start. A hop's end may fall further. A single hop may be undone, so these aren't the activation energies of diffusion. Climbing-image nudged elastic bands (NEBs) ran towards the likeliest neighbouring minima. A saddle was sought at each hump, and any that converged was relaxed down both sides, until saddles, or NEBs with no hump, joined the two ends, or a few rounds had run. The lowest hops found are given, with each sort of end in turn. Rates are from harmonic transition-state theory with quantum modes and no thermal expansion, times Skodje and Truhlar's tunnelling factor for a parabolic barrier. A prefactor is one saddle's rate divided by exp(−barrier/kT), so it includes the zero-point energy, which the barrier leaves out. Every method's rate has r²SCAN's prefactor, in which any other mode within 15 cm⁻¹ of zero counts as 15. The modes are the whole cell's, at the lower cutoff. Structures and charges are r²SCAN's. A metal counts as bonded to O and to H within 2.6 and 2.35 Å for Sn. A bond to O is broken or made if it passes that by 0.15 Å on both sides. Coordinates are in Å from the O, the vacant site, the H or the middle of two H.", "film's_making": "The film is modelled by 6 cubic and periodic cells of 156 atoms, with no surface and no hydrogen of their own. They're fully oxidised (Sn at +4), so no cation dopes them, and they have no carriers. A learned potential cooled each from a melt, at 30 K/ps from 1,900 to 700 K, at no pressure. r²SCAN relaxed the cells to zero pressure, though a cube keeps a shear stress, mostly of 1 to 2 GPa, and aged them: it put a vacancy (neutral, and +2) or a proton at each O, or a hydride beside each metal atom, relaxed, undid that and relaxed again, and kept forms that were over 0.04 eV lower with no O–O or metal–metal bond. A wider search can still find lower ones. A sputtered or ALD film isn't made so, and its structure may differ.", "known_errors": "A random sample of defects was repeated, across some tens of amorphous oxides of In or Sn with various other cations. At the same structures, 55 r²SCAN barriers differed in VASP by 0.04 eV (root mean square; 5% of their mean). Against the RPA at the same structures, 227 barriers differed by 14% of their mean in r²SCAN, 8% in HSE06, 7% in DD-PBE0 and 18% in HISS (root mean squares). On average r²SCAN's were 7% lower, and HISS's 7% higher. The following tests are of the same methods in amorphous In–Ga–Zn oxides, and not in this film. At 34 sites r²SCAN's search was repeated with twice the effort and another seed. Of their 50 lowest barriers, 37 stayed within 0.05 eV. The rest moved by a median of 24%, and three several-fold, mostly as the defect began in another form. At the full cutoff and with opposite finite differences, 12 hops' r²SCAN prefactors moved by 0.08 of a decade (root mean square; 20%), but the harmonic approximation itself wasn't tested. Converged again in cells eight times as large, in r²SCAN at the lower cutoff, 61 barriers moved by 0.10 eV (root mean square; 12% of their mean), and most where the defect rearranges the film widely. Nine more had saddles whose filled level lay over r²SCAN's conduction edge or within 0.3 eV of it, and at least four of those ionised. Even with their electrons kept at the defect, the nine fell by 25% on average (17% in HSE06 at those structures), and two by over 75%.", "lab_check": "Nothing that this method gives for defects in this film has been checked against measurements. Against six measured amorphous oxides with Sn or Mg, HSE06's gaps were on average 31% too narrow, and HISS's and DD-PBE0's 12 and 15% off (root mean squares). What follows is of the same method in oxides of In, Ga and Zn alone. We found no measured barrier or rate that is known to be this defect's, so these values are unchecked. Models of films' anneals and transistors' drift that were built on like calculations have missed their tests against measurements.", "cell": {"atoms": "Sn52 O104", "side_Å": 12.63, "film's_density_g/cm³": 6.41}, "site": "cell 2, site 63 (Sn3), an O that was chosen at random, apart from its cell's others", "charges": [{"charge": "+1", "start": {"vacant_O_site_in_the_perfect_film,_which_isn't_the_chosen_one": {"its_metals_(and_how_many_O_each_has)": "Sn at 1.93 Å (5 O), Sn at 1.96 Å (5 O)", "Bader_charge_e": -1.25, "electron's_potential_energy_over_the_mean_at_O_eV": 1.17}, "hydrogen_is": "H on metal", "hydrogen": [{"nearest_O_Å": 2.241, "its_metals": "Sn at 1.76 Å (5 O), Sn at 2.08 Å (5 O)", "Bader_charge_e": -0.41}]}, "search": "72 relaxations at neighbouring places, 7 NEBs and 12 saddles", "ionising": "It can give electrons to the conduction band, as it becomes a hydroxyl. In r²SCAN the lowest such way found has its top 0.39 eV over the start. That is only an upper bound, and has no rate, since the band lies well over its true edge at this k-point.", "hops": "None with a converged saddle and its electrons trapped all the way was found within about 3 eV, which doesn't show that there is none."}], "note_on_the_runs": "A run of rough relaxations has up to four, with the time of all and the steps of the longest.", "run_times": ["rough r²SCAN relaxations of a search, in our DFT code, 18 runs (156 atoms): 426 to 2,219 s each on 4 vCPUs (AMD EPYC, Intel Xeon).", "rough r²SCAN bands, with their saddles and descents, in our DFT code, 7 runs (156 atoms): 917 to 2,954 s each on 4 vCPUs (AMD EPYC, Intel Xeon).", "r²SCAN saddle search and single point, in our DFT code (156 atoms): 490 s on 8 vCPUs (Intel Xeon)."]}